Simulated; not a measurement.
{"film": "amorphous In–Ga–Zn oxide (In:Ga:Zn = 1:4:1)", "defect": "an oxygen vacancy", "series": "Oxygen vacancies in amorphous In–Ga–Zn oxide (In:Ga:Zn = 1:4:1), from site to site", "method": "Plane-wave PAW DFT in our DFT code, at the one k-point (¼, ¼, ¼) and at the film's own fixed lattice. r²SCAN found the structures, with the middle of a smooth cutoff at 330 eV in the searches and then at 540 eV. HSE06, DD-PBE0 and HISS are single points at those structures, at 510 eV. DD-PBE0 has 1/ε∞ = 0.294 of exact exchange, by the film's calculated ε∞, and HISS is a double range-separated hybrid. An even number of electrons was relaxed without spin, and then tested for a lower magnetic state in r²SCAN, but in the hybrids only at saddles with a narrow gap. \"HSE06, relaxed\" is no single point, but has each structure converged again in HSE06. At each charge DFT relaxed starting structures about the site, and for a full shell that stayed there a learned potential proposed more. The lowest form at the site was taken, which needn't be the lowest in the cell. Where hops were searched, it then settled, step by step, into any lower minimum that it reaches with its electrons kept, either over less than 0.2 eV or, if that minimum is no hop away, by a way no higher than its lowest hop. Values are for the settled form unless they say otherwise. A vacancy lies at that O site of the perfect film which is left over when all O are matched to those by the least movement, so it can move while trapped electrons stay on some of the same metals. An ionised one often settles at another site, and its main level then includes that move. Annealing, which wasn't done, would let an ionised one find lower sites and the glass close up further about it, and so raise its levels. A hop moves an O or H by over 1.5 Å to another site, or changes what an H is bonded to. It keeps any trapped electrons at every minimum and saddle on its way, and in r²SCAN has a barrier back of at least 0.15 eV. Its barrier is r²SCAN's highest saddle over the start, with no zero-point energy or correction for images. Where it has several, those within 0.1 eV of that one were tested too, and some lower ones, as where its prefactor is large. Its rate adds the waiting time over any of them that lengthens the wait by a quarter or more in some method. An untested one may still be the slowest. A rate is along that one way, and counts no time in any minimum but the start. A hop's end may fall further. A single hop may be undone, so these aren't the activation energies of diffusion. Climbing-image nudged elastic bands (NEBs) ran towards the likeliest neighbouring minima. A saddle was sought at each hump, and any that converged was relaxed down both sides, until saddles, or NEBs with no hump, joined the two ends, or a few rounds had run. The lowest hops found are given, with each sort of end in turn. Rates are from harmonic transition-state theory with quantum modes and no thermal expansion, times Skodje and Truhlar's tunnelling factor for a parabolic barrier. A prefactor is one saddle's rate divided by exp(−barrier/kT), so it includes the zero-point energy, which the barrier leaves out. Every method's rate has r²SCAN's prefactor, in which any other mode within 15 cm⁻¹ of zero counts as 15. The modes are the whole cell's, at the lower cutoff. Structures and charges are r²SCAN's. In, Ga and Zn count as bonded to O within 2.65, 2.35 and 2.5 Å, and to H within 2.45, 2.2 and 2.25. A bond to O is broken or made if it passes that by 0.15 Å on both sides. Coordinates are in Å from the O, the vacant site, the H or the middle of two H.", "film's_making": "The film is modelled by 8 cubic, periodic and stoichiometric cells of 174 atoms, with no surface and no hydrogen of their own. A learned potential cooled each from a melt, at 10 K/ps from 1,900 to 700 K, at no pressure. r²SCAN relaxed the cells to zero pressure, though a cube keeps a shear stress of about 1 GPa, and aged them: it put a vacancy (neutral, and +2) or a proton at each O, or a hydride beside each metal atom, relaxed, undid that and relaxed again, and kept any form that was over 0.04 eV lower with no O–O or metal–metal bond. A wider search can still find lower ones. A sputtered or ALD film isn't made so, and its structure may differ.", "known_errors": "At 34 sites r²SCAN's search was repeated with twice the effort and another seed. Of their 50 lowest barriers, 37 stayed within 0.05 eV. The rest moved by a median of 24%, and three several-fold, mostly as the defect began in another form. At the full cutoff and with opposite finite differences, 12 hops' r²SCAN prefactors moved by 0.08 of a decade (root mean square; 20%), but the harmonic approximation itself wasn't tested. Converged again in cells eight times as large, in r²SCAN at the lower cutoff, 61 barriers moved by 0.10 eV (root mean square; 12% of their mean), and most where the defect rearranges the film widely. Nine more had saddles whose filled level lay over r²SCAN's conduction edge or within 0.3 eV of it, and at least four of those ionised. Even with their electrons kept at the defect, the nine fell by 25% on average (17% in HSE06 at those structures), and two by over 75%. At the same structures, 31 r²SCAN barriers differed in VASP by 0.05 eV (root mean square; 6%). Against the RPA at the same structures, 36 barriers of defects with H were on average 12% lower in r²SCAN, and 7 to 8% in HSE06 and DD-PBE0, while HISS's scattered by 12%. For 24 of bare vacancies, the root mean square difference was 5% in HSE06 and DD-PBE0, 10% in r²SCAN and 14% in HISS. ", "lab_check": "We found no measured barrier or rate that is known to be this defect's, so these values are unchecked. Models of films' anneals and transistors' drift that were built on like calculations have missed their tests against measurements.", "cell": {"atoms": "In12 Ga48 Zn12 O102", "side_Å": 12.91, "film's_density_g/cm³": 5.53}, "site": "cell 1, site 158 (InGa2), an O that was chosen at random, apart from its cell's others", "charges": [{"charge": "+2", "start": {"vacant_O_site_in_the_perfect_film": {"its_metals_(and_how_many_O_each_has)": "Ga at 1.83 Å (4 O), Ga at 1.87 Å (5 O), In at 2.25 Å (6 O)", "Bader_charge_e": -1.32, "electron's_potential_energy_over_the_mean_at_O_eV": 0.14}}, "search": "13 relaxations at neighbouring places, 22 NEBs and 25 saddles", "hops": [{"hop": "the vacancy moves", "saddles_on_the_way": 1, "film's_change": {"furthest_move": "O by 2.40 Å", "move_over_0.5_Å": "4 O, 1 Zn and 2 Ga", "bonds_broken": "3 In–O, 2 Ga–O and 2 Zn–O", "bonds_made": "1 In–O, 2 Ga–O and 2 Zn–O"}, "saddle": {"its_unstable_mode_moves_most": "O", "moving_O's_metals": "Ga at 1.80 Å (4 O), In at 2.01 Å (5 O)", "atoms_within_3.5_Å_of_the_moving_O_xyz": "O 0.00 0.00 0.00; Ga 0.12 1.63 -0.75; In -1.63 -0.91 0.74; Ga 1.37 -2.26 0.21; O 2.35 -1.01 -0.71; O -0.30 -2.52 1.00; O 1.59 1.21 -1.89; Zn 2.66 0.67 0.22; O 0.96 2.66 0.57; O -0.11 0.29 2.90; O -1.47 2.06 -1.57; Ga 0.45 1.95 2.24; Ga 1.90 -0.59 -2.43; O -3.05 0.72 0.63; O 2.39 1.13 2.20; O -2.95 -1.65 -0.78; O -1.34 2.61 1.88", "imaginary_wavenumber_cm⁻¹": 74}, "end": {"metals_about_the_emptied_site": "InGa2"}, "end_over_the_start_eV": {"r²SCAN": -0.38, "HSE06": -0.39, "DD-PBE0": -0.34, "HISS": -0.27, "HSE06, relaxed": -0.39}, "barrier_eV": {"r²SCAN": 0.36, "HSE06": 0.36, "DD-PBE0": 0.37, "HISS": 0.39, "HSE06, relaxed": 0.36}, "barrier's_range_across_methods": {"eV": 0.03, "percent_of_their_mean": 9}, "zero-point_change_eV": -0.02, "rates": {"100 °C": {"prefactor_THz": 15.0, "log10_of_the_rate_per_second": {"r²SCAN": 8.3, "HSE06": 8.3, "DD-PBE0": 8.1, "HISS": 7.9, "HSE06, relaxed": 8.3}, "range_in_decades": 0.4}, "250 °C": {"prefactor_THz": 14.0, "log10_of_the_rate_per_second": {"r²SCAN": 9.7, "HSE06": 9.7, "DD-PBE0": 9.6, "HISS": 9.4, "HSE06, relaxed": 9.7}, "range_in_decades": 0.3}, "400 °C": {"prefactor_THz": 14.0, "log10_of_the_rate_per_second": {"r²SCAN": 10.5, "HSE06": 10.4, "DD-PBE0": 10.4, "HISS": 10.2, "HSE06, relaxed": 10.5}, "range_in_decades": 0.2}}}, {"hop": "the vacancy moves", "saddles_on_the_way": 1, "film's_change": {"furthest_move": "O by 2.20 Å", "move_over_0.5_Å": "2 O and 2 Ga", "bonds_broken": "1 In–O and 2 Ga–O", "bonds_made": "1 Ga–O"}, "saddle": {"its_unstable_mode_moves_most": "O", "moving_O's_metals": "Ga at 1.79 Å (4 O), In at 2.03 Å (5 O)", "atoms_within_3.5_Å_of_the_moving_O_xyz": "O 0.00 0.00 0.00; Ga -1.13 0.32 -1.35; In 0.13 0.56 1.95; O -1.57 -1.45 -1.79; O -2.34 1.51 -0.47; O 1.40 -1.04 2.37; O -1.43 2.04 2.02; In -2.32 -2.25 0.04; O 1.73 1.89 2.07; O 1.42 -2.06 -2.17; Ga -1.53 2.99 0.39; O 0.18 3.40 -0.12; O -1.29 1.28 -2.95", "imaginary_wavenumber_cm⁻¹": 102}, "end": {"metals_about_the_emptied_site": "In2Ga2"}, "end_over_the_start_eV": {"r²SCAN": -0.16, "HSE06": -0.23, "DD-PBE0": -0.25, "HISS": -0.32, "HSE06, relaxed": -0.22}, "barrier_eV": {"r²SCAN": 0.72, "HSE06": 0.73, "DD-PBE0": 0.75, "HISS": 0.78, "HSE06, relaxed": 0.73}, "barrier's_range_across_methods": {"eV": 0.06, "percent_of_their_mean": 8}, "zero-point_change_eV": -0.02, "rates": {"100 °C": {"prefactor_THz": 11.0, "log10_of_the_rate_per_second": {"r²SCAN": 3.2, "HSE06": 3.2, "DD-PBE0": 2.9, "HISS": 2.5, "HSE06, relaxed": 3.1}, "range_in_decades": 0.8}, "250 °C": {"prefactor_THz": 11.0, "log10_of_the_rate_per_second": {"r²SCAN": 6.1, "HSE06": 6.0, "DD-PBE0": 5.8, "HISS": 5.5, "HSE06, relaxed": 6.0}, "range_in_decades": 0.6}, "400 °C": {"prefactor_THz": 11.0, "log10_of_the_rate_per_second": {"r²SCAN": 7.6, "HSE06": 7.6, "DD-PBE0": 7.4, "HISS": 7.2, "HSE06, relaxed": 7.5}, "range_in_decades": 0.4}}}, {"hop": "the vacancy moves", "saddles_on_the_way": 2, "at_the_highest": "a rearrangement on the way", "film's_change": {"furthest_move": "O by 1.98 Å", "move_over_0.5_Å": "4 O, 1 Zn and 1 Ga", "bonds_broken": "4 Zn–O", "bonds_made": "1 In–O and 2 Zn–O"}, "saddle": {"its_unstable_mode_moves_most": "Zn", "moving_O's_metals": "Ga at 1.89 Å (4 O), In at 2.24 Å (5 O), In at 2.28 Å (6 O), Zn at 2.46 Å (4 O)", "atoms_within_3.5_Å_of_the_moving_O_xyz": "O 0.00 0.00 0.00; Ga -1.14 -0.68 -1.35; In -0.69 1.20 1.76; In 0.84 -1.62 1.36; Zn 0.25 2.27 -0.90; O -2.72 -0.82 -0.45; O 0.83 0.31 2.76; O -1.98 2.28 -0.68; O -1.28 -2.60 1.12; O 0.10 2.99 0.96; O -0.65 -2.10 -2.33; O -1.97 0.41 -2.61; O -1.98 -0.37 2.65; O 2.51 -1.57 -1.52; Ga -2.78 -1.35 1.28", "imaginary_wavenumber_cm⁻¹": 74}, "end": {"metals_about_the_emptied_site": "Ga2Zn"}, "end_over_the_start_eV": {"r²SCAN": 0.57, "HSE06": 0.6, "DD-PBE0": 0.64, "HISS": 0.69, "HSE06, relaxed": 0.59}, "barrier_eV": {"r²SCAN": 0.79, "HSE06": 0.88, "DD-PBE0": 0.93, "HISS": 1.08, "HSE06, relaxed": 0.88}, "barrier's_range_across_methods": {"eV": 0.29, "percent_of_their_mean": 32}, "zero-point_change_eV": -0.05, "rates": {"100 °C": {"prefactor_THz": 24.0, "log10_of_the_rate_per_second": {"r²SCAN": 2.8, "HSE06": 1.4, "DD-PBE0": 0.8, "HISS": -1.2, "HSE06, relaxed": 1.4}, "range_in_decades": 4.0}, "250 °C": {"prefactor_THz": 20.0, "log10_of_the_rate_per_second": {"r²SCAN": 5.7, "HSE06": 4.8, "DD-PBE0": 4.3, "HISS": 2.9, "HSE06, relaxed": 4.8}, "range_in_decades": 2.8}, "400 °C": {"prefactor_THz": 18.0, "log10_of_the_rate_per_second": {"r²SCAN": 7.4, "HSE06": 6.6, "DD-PBE0": 6.3, "HISS": 5.2, "HSE06, relaxed": 6.6}, "range_in_decades": 2.2}}}]}, {"charge": "0", "start": {"vacant_O_site_in_the_perfect_film": {"its_metals_(and_how_many_O_each_has)": "Ga at 1.83 Å (4 O), Ga at 1.87 Å (5 O), In at 2.25 Å (6 O)", "Bader_charge_e": -1.32, "electron's_potential_energy_over_the_mean_at_O_eV": 0.14}, "trapped_electrons": {"of_the_highest_filled_level": "Ga with 3 O has 22% (and gains 0.79 e), Ga with 4 O has 15% (and gains 0.46 e)", "closest_of_those_metals": "Ga–Ga at 2.67 Å, against 3.46 in the perfect film"}}, "search": "14 relaxations at neighbouring places, 15 NEBs and 16 saddles", "ionising": "It can give electrons to the conduction band. In r²SCAN the lowest such way found has its top 1.01 eV over the start. That is only an upper bound, and has no rate, since the band lies well over its true edge at this k-point. That way is lower than any hop that was found at this charge, so in r²SCAN it would probably ionise first.", "hops": [{"hop": "the vacancy moves", "saddles_on_the_way": 1, "film's_change": {"furthest_move": "O by 2.82 Å", "move_over_0.5_Å": "1 O, 1 Zn and 1 Ga", "bonds_broken": "2 Ga–O and 2 Zn–O", "bonds_made": "1 In–O, 2 Ga–O and 1 Zn–O"}, "saddle": {"its_unstable_mode_moves_most": "O", "moving_O's_metals": "Ga at 1.97 Å (4 O), Ga at 1.99 Å (4 O), Ga at 2.14 Å (4 O)", "atoms_within_3.5_Å_of_the_moving_O_xyz": "O 0.00 0.00 0.00; Ga -1.79 0.56 0.59; Ga 1.23 0.97 1.22; Ga 1.69 -1.24 -0.46; O 2.63 0.37 0.04; Ga -1.38 -2.09 -0.93; Zn 0.13 2.76 -0.10; O 1.27 -0.44 2.48; O -2.71 -0.81 -0.36; O -1.76 -0.31 2.30; In -0.26 -1.85 2.37; O -1.52 -1.24 -2.64; O -1.60 -2.72 0.99; O 2.08 -1.41 -2.29", "imaginary_wavenumber_cm⁻¹": 363}, "end": {"trapped_electrons": {"of_the_highest_filled_level": "Zn with 3 O has 13% (and gains 0.37 e), Ga with 3 O has 11% (and gains 0.48 e), Ga with 3 O has 10% (and gains 0.49 e)", "closest_of_those_metals": "Zn–Ga at 2.41 Å, against 2.75 in the perfect film"}, "metals_about_the_emptied_site": "Ga2Zn"}, "end_over_the_start_eV": {"r²SCAN": -0.3, "HSE06": -0.24, "DD-PBE0": -0.23, "HISS": -0.23, "HSE06, relaxed": -0.24}, "barrier_eV": {"r²SCAN": 2.47, "HSE06": 2.75, "DD-PBE0": 2.93, "HISS": 3.3, "HSE06, relaxed": 2.75}, "barrier's_range_across_methods": {"eV": 0.82, "percent_of_their_mean": 29}, "zero-point_change_eV": -0.08, "rates": {"100 °C": {"prefactor_THz": 400.0, "log10_of_the_rate_per_second": {"r²SCAN": -18.8, "HSE06": -22.6, "DD-PBE0": -24.9, "HISS": -29.9, "HSE06, relaxed": -22.5}, "range_in_decades": 11.1}, "250 °C": {"prefactor_THz": 290.0, "log10_of_the_rate_per_second": {"r²SCAN": -9.4, "HSE06": -12.0, "DD-PBE0": -13.8, "HISS": -17.3, "HSE06, relaxed": -12.0}, "range_in_decades": 7.9}, "400 °C": {"prefactor_THz": 250.0, "log10_of_the_rate_per_second": {"r²SCAN": -4.1, "HSE06": -6.2, "DD-PBE0": -7.5, "HISS": -10.3, "HSE06, relaxed": -6.2}, "range_in_decades": 6.2}}, "notes": ["At the saddle, in HISS, two electrons are unpaired, though the structure was found without spin."]}]}], "note_on_the_runs": "A run of rough relaxations has up to four, with the time of all and the steps of the longest.", "run_times": ["rough r²SCAN relaxations of a search, in our DFT code, 8 runs (173 atoms): 103 to 844 s each on 4 vCPUs (AMD EPYC, Intel Xeon).", "rough r²SCAN bands, with their saddles and descents, in our DFT code, 37 runs (173 atoms): 190 to 6,368 s each on 4 vCPUs (AMD EPYC, Intel Xeon).", "r²SCAN saddle search and single point, in our DFT code, 5 runs (173 atoms): 218 to 685 s each on 8 vCPUs (AMD EPYC).", "single points in HSE06, DD-PBE0, HISS, with the search for lower states, in our DFT code, 8 runs (173 atoms): 42 to 321 s each on one H100.", "HSE06 saddle search and single point, in our DFT code, 4 runs (173 atoms): 33 to 42 s each on one H100.", "r²SCAN relaxation and single point, in our DFT code, 4 runs (173 atoms): 149 to 552 s each on 8 vCPUs (AMD EPYC, Intel Xeon).", "HSE06 relaxation and single point, in our DFT code, 4 runs (173 atoms): 24 to 25 s each on one H100.", "the whole cell's rough r²SCAN force constants, by finite differences, in our DFT code, 6 runs (173 atoms): 191 to 238 s each on one H100."]}